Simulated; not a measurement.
{"property": "local vibrational modes of a defect", "host": "cubic BN", "formula": "BN", "defect": "S on a site of N paired with Si on a site of B", "symbol": "S_N–Si_B", "charge": "0", "space_group_of_the_host": "F-43m", "series": ["Local modes of Si on a site of B paired with another defect, in cubic BN", "Local modes of S_N–Si_B in cubic BN, by charge", "Local modes of S_N–Si_B(0) across hosts"], "method": "Every value is calculated by DFT, and not measured, in the plane-wave PAW program VASP 6.6.1, and is in the meta-GGA r²SCAN unless it's under another method's name. The cell has 216 sites, on the lattice of r²SCAN in our DFT code, with one mean-value k-point, a cutoff of 500 eV and the PAW files B_GW, N_GW_new, S_GW and Si. Each run began with a rough one in PBEsol. The form and spin that it starts from were the lowest at this charge in HSE06, in a search of many sites, shapes and spins in our DFT code, on an earlier build, in which this charge is stable for some Fermi levels. That leaves out states whose carrier spreads into the host's bands. Such a search misses a lower form in about 4% of cases. r²SCAN relaxed that start, and moved the light atom (Si#1) by ±0.02 Å along three axes. The other force constants began as the perfect supercell's in r²SCAN, with guessed springs for new bonds. Those that a local mode needs were then calculated, by further moves along it, until at least 95% of it lay along calculated moves. That analysis is by our own code. To compare methods, the GGAs PBEsol and RPBE were each set to relax the defect in that cell, and to move one light atom there along its stiffest axis. All keep that one lattice. Each method's own would change its values. There is no dispersion term, spin–orbit coupling, temperature or zero-point expansion of the lattice.", "lab_check": "For modes of heavier atoms, r²SCAN passed a check against 45 measured lines in semiconductors, with none in an oxide. It found no mode for one. Its harmonic values of the rest were 2.0% off on average and 9% at worst, and its changes between defects in one host were 8% off, with the right sign in 269 of the 270 that were over 3%. HSE06 was about 2% off, and PBEsol and RPBE 3 to 4% too low. Over both H and heavier atoms, 45 isotope shifts were 4.6% off. Most of the measured lines were read in abstracts, reviews and tables, and no mode in a gap of the host's bands was among them.", "known_error": "Most defects' modes in such crystals differ by under 3% between this cell and a smaller one. But among those for which the smaller was given up, as here, they differed by up to 15%, and no cell larger than this one was tried. Harder PAW files at 950 eV changed 115 defects' modes by 0.5% on average and 7% at most. Moving every atom changed three defects' by at most 0.2%. A mode near a band's edge can count as local in one cell and not in another, and one can be missed if it's weakly localised, above all in a gap, or if it lies mostly on a displaced neighbour. Under 1,000 cm⁻¹ HSE06's values, which come from its forces, are now and then rough. ", "definitions": "A local mode here lies outside the perfect crystal's phonon bands (over 1% above their top, or in a gap and 2.5% clear of them), and has at least 30% of its kinetic energy on the light atoms and their neighbours. The defect's other atoms may have modes of their own, which are given apart, and only where they were calculated and lie over 2% above the bands. The point group is that of the atoms within about 3 Å of the defect, to 0.05 Å. Modes that it makes degenerate are given as one, at their mean, since the cell's shape and its k-points can split them, and can lower the point group too. Wavenumbers are harmonic unless they're called anharmonic, and are for each element's commonest isotope. Whether a mode shows in infrared absorption or Raman scattering isn't calculated. A light atom's force constants and own wavenumbers are with every other atom held, along its three principal axes, and aren't lines of a spectrum. Its quartiles are those of the wavenumbers among which its kinetic energy along that axis is shared once all atoms move. Inside the host's bands these are rough, since they rest mostly on the perfect crystal's force constants, and are no sharp lines. A small v is a vacancy.", "notes": ["A smaller cell, of 96 sites, was tried first and given up. A light atom's bond came out 3.1% off the search's.", "In a cell of 96 sites with one k-point its structure, its electrons or its highest mode changed, so the methods aren't compared there, and HSE06 wasn't run.", "Its values may then still depend on the cell's size and the k-points."], "structure_in_r²SCAN": {"shape": "One Si lies 0.61 Å from a 4-fold site of B, with 3 N at 1.65 to 1.73 Å, 1 B at 1.92 Å and 1 S at 2.12 Å. One S lies on a 4-fold site of N, with 3 B at 1.78 to 1.80 Å and 1 Si at 2.12 Å. Those two atoms are 2.12 Å apart. Of the host's other atoms, these have drawn apart: B–N from 1.56 to 2.13 Å.", "point_group": "Cs", "atoms_Å": {"Si#1": "0.000 0.000 0.000", "N#2": "-0.429 -1.530 0.429", "N#3": "1.395 0.837 0.601", "N#4": "-0.601 0.837 -1.395", "B#5": "-1.356 0.149 1.356", "S#6": "1.303 -1.053 -1.303"}, "largest_force_left_eV/Å": 0.01}, "electrons_in_r²SCAN": {"net_spin_μB": 0, "least_gap_within_one_spin_at_the_k_point_eV": 2.37, "energies_of_other_net_spins_above_it_unrelaxed_eV": {"2 μB": 2.57}}, "top_of_the_host's_phonon_bands_in_r²SCAN": "1312 cm⁻¹, from the force constants of a perfect cell of 216 sites. Those lack the long-range field of the longest longitudinal optical waves, which may lie higher, or in a gap. Without that field a gap among the optical bands can also close, and a mode in it then isn't listed.", "local_modes": "In r²SCAN none was found about Si#1, whose motion is shared among the host's own modes, or only weakly localised.", "light_atoms_in_r²SCAN": [{"atom": "Si#1", "neighbours_Å": {"N#2": 1.646, "N#3": 1.734, "N#4": 1.734, "B#5": 1.924, "S#6": 2.122}, "principal_axes": [{"axis": "-0.26 -0.93 0.26", "force_constant_eV/Å²": 50.6, "own_wavenumber_cm⁻¹": 701, "quartiles_cm⁻¹": [360, 450, 950]}, {"axis": "0.71 0.00 0.71", "force_constant_eV/Å²": 39.9, "own_wavenumber_cm⁻¹": 623, "quartiles_cm⁻¹": [390, 480, 740]}, {"axis": "0.66 -0.37 -0.66", "force_constant_eV/Å²": 36.8, "own_wavenumber_cm⁻¹": 598, "quartiles_cm⁻¹": [360, 540, 650]}]}], "own_wavenumber_of_Si#1_along_its_stiffest_axis": {"by_method_cm⁻¹": {"r²SCAN": 701, "PBEsol": 686, "RPBE": 692}, "methods'_range_as_%_of_their_mean": 2.2}, "bonds_by_method_Å": {"Si#1–N#2": {"r²SCAN": 1.646, "PBEsol": 1.657, "RPBE": 1.655}}, "host_crystal": {"primitive_cell_Å": ["1.8049 -1.8049 0.0000", "-1.8049 0.0000 -1.8049", "1.8049 1.8049 0.0000"], "supercell_matrices": {"216 sites": [[-3, 0, 3], [-3, 0, -3], [-3, -6, -3]]}}, "run_times": ["r²SCAN relaxation, force constants and local modes, in VASP, in the small cell (96 atoms): 1,469 s on 16 vCPUs (AMD EPYC).", "r²SCAN relaxation, force constants and local modes, in VASP, in the main cell (216 atoms): 2,448 s on 16 vCPUs (AMD EPYC).", "r²SCAN relaxation and displacements, in VASP, in the small cell (96 atoms): 1,170 s on 16 vCPUs (AMD EPYC).", "PBEsol relaxation and displacements, in VASP, in the main cell (216 atoms): 873 s on 16 vCPUs (Intel Xeon).", "RPBE relaxation and displacements, in VASP, in the main cell (216 atoms): 963 s on 16 vCPUs (AMD EPYC).", "r²SCAN single point at another spin, in VASP, in the main cell (216 atoms): 357 s on 16 vCPUs (Intel Xeon)."]}